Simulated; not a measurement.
{"series": "Local modes of C_O–Mg_Hf in monoclinic HfO₂, by charge", "what_changes": "the charge", "about": "These values are gathered from the members' own records, and the series may have further members that aren't given here. A pair of members is compared in the methods that have both. The methods disagree on it if two put it in opposite orders, each by more than any stated margin, and it's otherwise too close to tell if one is within that margin. Signs are counted likewise. A percentage is null where the mean size is within the margin. Agreement between methods doesn't show that they're right.", "quantities": [{"quantity": "the harmonic wavenumber of the highest local vibrational mode of the defect's light atoms and their neighbours, in cm⁻¹", "methods_and_checks": ["Plane-wave PAW DFT in VASP, by finite displacements, in cells of 64 to 224 sites. Each method relaxes the defect itself, on one fixed lattice. A mode counts as local only outside the host's phonon bands, so a defect with none may still vibrate faster than one whose mode lies in a gap between them. Another method's value is for the mode that is highest in r²SCAN, though it may not be that method's own highest. It's r²SCAN's value times their ratio, which may be from a smaller cell or fewer k-points. A small v is a vacancy. For modes of heavier atoms, r²SCAN passed a check against 45 measured lines in semiconductors, with none in an oxide. It found no mode for one. Its harmonic values of the rest were 2.0% off on average and 9% at worst, and its changes between defects in one host were 8% off, with the right sign in 269 of the 270 that were over 3%. HSE06 was about 2% off, and PBEsol and RPBE 3 to 4% too low."], "members": [{"member": "-2", "note": "In r²SCAN no such mode was found."}, {"member": "0", "note": "In r²SCAN it lies 50% above the host's phonon bands. The light atom with the largest share is C (61%), which is nearest to O at 1.33 Å and Hf at 2.33 Å.", "r²SCAN": 1227.0, "HSE06": 1302.0, "PBEsol": 1245.0, "RPBE": 1227.0}, {"member": "+1", "note": "In r²SCAN it lies 23% above the host's phonon bands. The light atom with the largest share is C (63%), which is nearest to O at 1.42 Å and O at 1.44 Å.", "r²SCAN": 1008.0, "HSE06": 1065.0, "PBEsol": 1000.0, "RPBE": 999.0}, {"member": "+2", "note": "In r²SCAN it lies 56% above the host's phonon bands. The light atom with the largest share is C (60%), which is nearest to O at 1.31 Å and O at 1.33 Å.", "r²SCAN": 1283.0, "HSE06": 1352.0, "PBEsol": 1252.0, "RPBE": 1260.0}], "agreement": {"margin": 10.0, "all methods": {"on_each_member's_sign": {"agree": 3, "disagree": 0}, "on_each_pair's_order": {"agree": 2, "disagree": 0, "too_close_to_tell": 1}}, "HSE06 against r²SCAN": {"on_each_member's_sign": {"agree": 3, "disagree": 0}, "on_each_pair's_order": {"agree": 3, "disagree": 0}, "mean_difference": 67.0, "mean_absolute_difference_as_percent_of_the_mean_size": 5.7, "mean_absolute_difference_in_changes_between_members_as_percent_of_their_mean_size": 6.5}, "PBEsol against r²SCAN": {"on_each_member's_sign": {"agree": 3, "disagree": 0}, "on_each_pair's_order": {"agree": 2, "disagree": 0, "too_close_to_tell": 1}, "mean_difference": -7.0, "mean_absolute_difference_as_percent_of_the_mean_size": 1.6, "mean_absolute_difference_in_changes_between_members_as_percent_of_their_mean_size": 17.8}, "RPBE against r²SCAN": {"on_each_member's_sign": {"agree": 3, "disagree": 0}, "on_each_pair's_order": {"agree": 3, "disagree": 0}, "mean_difference": -10.7, "mean_absolute_difference_as_percent_of_the_mean_size": 0.9, "mean_absolute_difference_in_changes_between_members_as_percent_of_their_mean_size": 8.4}}}]}